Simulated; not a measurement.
{"subject": "Diffusion of C along the coincidence interface of Cu(001) with TiN(001)", "series": ["Solutes and the host's own atoms diffusing along the coincidence interface of Cu(001) with TiN(001), in which the moving element changes", "Diffusion of C along interfaces of Cu (fcc), in which the liner or cap changes"], "method": "Plane-wave PAW r²SCAN, at a cutoff of 510 eV, with no spin–orbit coupling, zero-point energy, tunnelling or entropy. The periodic cell has 177 sites and one defect, 9.1 Å from its images. Its size is fixed, as are the atoms at its second interface, 15.0 Å away through the Cu and 8.7 Å on the other side. The perfect crystal's cell has 108 sites, and meshes that are about as dense. A learned potential proposed the defect's forms and the hops between them, some of several atoms at once, from 4.5 Å into the Cu, where heights are negative, to 1.0 Å beyond the interface. The guest wasn't tried on the sites of the TiN or inside that, where it may lie lower. An optimiser of ours then relaxed on r²SCAN's forces the forms that might be lowest, and the forms and saddles of the lowest routes, aiming at 0.03 eV/Å, on 5 k-points and with a Gaussian smearing of 0.25 eV. Those runs had no spin. Hops in which atoms pass from site to site in a ring round the cell were left out. Each relaxed hop was traced from end to end, in steps that move no atom by more than about 1 Å, so a short one may have no points but its ends and its top. No frequencies were calculated. Each energy is a single point on 30 k-points, with a search for lower electronic states, extrapolated from a smearing of 0.15 eV. There the program solves a few k-points and interpolates to the rest, and the search's trials take a coarser mesh. The other methods are such single points on r²SCAN's deciding structures, on 30 k-points, scaled to their own volume of Cu: PBEsol (480 eV, lengths × 0.9964) and RPBE (480 eV, lengths × 1.0269). Lengths, charges and moments are r²SCAN's. A route is a chain of hops that carries C on without end, at least partly along the named direction, and its migration barrier is its highest point over that defect's lowest form. Each activation energy counts from the lowest state in its own cell, so where the interface binds the mover it can have a higher one than the crystal and still carry more. An activation energy adds the cost of forming that defect from the lowest state of C in the same cell, with the host's atoms taken from or given to the perfect crystal. C was made to travel only as an interstitial.", "known_errors": "In random cases without a gap, a second search, twice as hard and on another potential, changed the easiest direction's value by 0.03 eV on average (2% of the mean value), and by over 0.1 eV in 4 of 32, and the other direction's by 0.02 eV on average (1% of the mean value), and by over 0.1 eV in 3 of 32. In tests, mostly of metals' grain boundaries, a new search in a cell of about twice the area changed the easiest direction's value by 0.15 eV on average (8% of the mean value), and by over 0.1 eV in 7 of 12, and the other direction's by 0.13 eV on average (6% of the mean value), and by over 0.1 eV in 3 of 11. One ordered boundary or interface at 0 K isn't a real one, which is more disordered and has many routes.", "lab_check": "This sort missed its lab check, of activation energies along wires' interfaces. Differences between liners or caps were off by 0.39 eV, or 128% of their measured size. Real liners and caps are often amorphous, and ours are crystals.", "clean_interface": {"method": "r²SCAN", "surface_cells_of_wire_and_partner": [13, 9], "angle_between_their_shortest_lattice_vectors_deg": 33.7, "wire_strain_percent": 0, "partner_principal_strains_percent": [1.5, 1.5], "wire_thickness_A": 15.0, "partner_thickness_A": 8.6, "wire_atoms_in_a_full_layer": 13, "wire_atoms_added_at_the_interface": 1, "wires_outer_layers": [{"atoms": 14, "spacing_from_the_partners_first_layer_A": 2.32}], "pairs_across_the_interface": {"Cu-N": {"shortest_A": 1.99, "within_2.44_A": {"pairs_per_nm2": 7.2, "mean_A": 2.01}}, "Cu-Ti": {"shortest_A": 2.67, "within_3.5_A": {"pairs_per_nm2": 45.7, "mean_A": 2.96}}}, "work_of_separation_J_m2": 1.44, "parted_face": "The faces keep the interface's own arrangement or number of atoms, so they aren't both perfect.", "work_of_adhesion_against_a_perfect_face_J_m2": 1.32, "work_of_parting_one_layer_within_the_wire_J_m2": 2.85, "found_by": "learned potentials' searches over translations and the number of the wire's atoms, with the lowest forms relaxed in r²SCAN. The orientation and termination were chosen, and the interface was kept sharp."}, "in_the_perfect_crystal": [{"defect": "C on a site", "searched": {"PET-MAD": {"starts": 5, "forms": 1}, "r²SCAN": {"forms": 1}}, "forms": [{"form": "A", "C": {"neighbours_A": {"Cu": [1.89, 1.89, 1.89, 1.89, 2.04]}, "next_atom_beyond_those_A": 2.96, "Voronoi_volume_A3": 9.7, "from_the_nearest_Cu_site_A": 1.55, "Bader_charge_e": -0.89}, "over_the_lowest_form_eV": {"r²SCAN": 0.0}}], "lowest_form_over_the_lowest_state_of_C_here_eV": {"r²SCAN": 1.0, "PBEsol": 1.09, "RPBE": 0.93}}, {"defect": "C as an interstitial", "searched": {"PET-MAD": {"starts": 19, "forms": 1, "paths": 3}, "r²SCAN": {"forms": 1, "paths": 1}}, "forms": [{"form": "A", "C": {"neighbours_A": {"Cu": [1.9, 1.91, 1.91, 1.91, 1.91, 1.91]}, "next_atom_beyond_those_A": 3.13, "Voronoi_volume_A3": 6.9, "Bader_charge_e": -1.01}, "over_the_lowest_form_eV": {"r²SCAN": 0.0}}], "lowest_form_over_the_lowest_state_of_C_here_eV": {"r²SCAN": 0.0, "PBEsol": 0.0, "RPBE": 0.0}, "main_hops": [{"hop": 1, "between_forms": ["A", "A"], "atoms_that_move_A": [["C", 2.53]], "C_at_the_top": {"neighbours_A": {"Cu": [1.78, 1.78, 2.07, 2.07, 2.08, 2.08]}, "next_atom_beyond_those_A": 2.88, "Voronoi_volume_A3": 7.6, "Bader_charge_e": -0.94}, "top_over_its_two_ends_eV": {"r²SCAN": [1.16, 1.16]}, "top_over_the_lowest_form_eV": {"r²SCAN": 1.16}}], "lowest_route_in_any_direction": {"hops_in_a_repeat": 1, "repeat_A": 2.53, "highest_hop": 1, "migration_barrier_eV": {"r²SCAN": 1.16, "PBEsol": 1.2, "RPBE": 1.06}}}], "at_the_interface": [{"defect": "C on a site", "searched": {"PET-MAD": {"starts": 30, "forms": 14}, "r²SCAN": {"forms": 1}}, "forms": [{"form": "A", "C": {"height_A": -0.15, "neighbours_A": {"N": [1.37]}, "next_atom_beyond_those_A": 2.05, "Voronoi_volume_A3": 8.1, "from_the_nearest_Cu_site_A": 0.75, "Bader_charge_e": -0.34}, "host_atoms_well_off_their_sites": 2, "over_the_lowest_form_eV": {"r²SCAN": 0.0}}], "lowest_form_over_the_lowest_state_of_C_here_eV": {"r²SCAN": 0.21, "PBEsol": 0.0, "RPBE": 0.04}}, {"defect": "C as an interstitial", "searched": {"PET-MAD": {"starts": 156, "forms": 49, "paths": 564}, "r²SCAN": {"forms": 9, "paths": 7, "further_tops_looked_at": 11}}, "forms": [{"form": "A", "C": {"height_A": -1.07, "neighbours_A": {"Cu": [1.96, 2.05, 2.09, 2.12, 2.13, 2.16], "Ti": [2.04]}, "next_atom_beyond_those_A": 3.03, "Voronoi_volume_A3": 8.3, "Bader_charge_e": -1.23}, "over_the_lowest_form_eV": {"r²SCAN": 0.0}}, {"form": "B", "C": {"height_A": -1.08, "neighbours_A": {"Cu": [1.98, 2.08, 2.09, 2.13, 2.16, 2.19], "Ti": [2.05]}, "next_atom_beyond_those_A": 2.98, "Voronoi_volume_A3": 8.6, "Bader_charge_e": -1.21}, "atoms_between_sites": ["C", "Cu", "Cu", "Cu", "Cu"], "host_atoms_well_off_their_sites": 4, "over_the_lowest_form_eV": {"r²SCAN": 0.25}}, {"form": "C", "C": {"height_A": -0.02, "neighbours_A": {"N": [1.32]}, "next_atom_beyond_those_A": 1.91, "Voronoi_volume_A3": 9.2, "Bader_charge_e": -0.12}, "over_the_lowest_form_eV": {"r²SCAN": 0.62}}, {"form": "D", "C": {"height_A": -2.2, "neighbours_A": {"Cu": [1.95, 1.96, 1.97, 1.99, 2.0, 2.02]}, "next_atom_beyond_those_A": 2.7, "Voronoi_volume_A3": 8.2, "Bader_charge_e": -0.99}, "atoms_between_sites": ["C", "Cu", "Cu", "Cu", "Cu"], "host_atoms_well_off_their_sites": 3, "over_the_lowest_form_eV": {"r²SCAN": 0.72}}, {"form": "E", "C": {"height_A": -4.21, "neighbours_A": {"Cu": [1.95, 1.96, 1.96, 2.01, 2.03, 2.14]}, "next_atom_beyond_those_A": 2.52, "Voronoi_volume_A3": 7.9, "Bader_charge_e": -0.97}, "over_the_lowest_form_eV": {"r²SCAN": 0.9}}, {"form": "F", "C": {"height_A": -2.8, "neighbours_A": {"Cu": [1.93, 1.94, 1.94, 1.96, 2.0, 2.05]}, "next_atom_beyond_those_A": 2.79, "Voronoi_volume_A3": 7.8, "Bader_charge_e": -0.99}, "over_the_lowest_form_eV": {"r²SCAN": 1.0}}, {"form": "G", "C": {"height_A": -3.1, "neighbours_A": {"Cu": [1.91, 1.91, 1.93, 1.94, 1.94, 2.04]}, "next_atom_beyond_those_A": 2.91, "Voronoi_volume_A3": 7.6, "Bader_charge_e": -0.98}, "over_the_lowest_form_eV": {"r²SCAN": 1.21}}], "lowest_form_over_the_lowest_state_of_C_here_eV": {"r²SCAN": 0.0, "PBEsol": 0.02, "RPBE": 0.0}, "main_hops": [{"hop": 1, "between_forms": ["E", "F"], "atoms_that_move_A": [["C", 2.02]], "C_at_the_top": {"height_A": -3.49, "neighbours_A": {"Cu": [1.88, 1.89, 1.99, 2.0, 2.17, 2.26]}, "next_atom_beyond_those_A": 2.55, "Voronoi_volume_A3": 8.3, "Bader_charge_e": -0.94}, "top_over_its_two_ends_eV": {"r²SCAN": [0.32, 0.22]}, "top_over_the_lowest_form_eV": {"r²SCAN": 1.22}}, {"hop": 2, "between_forms": ["D", "G"], "atoms_that_move_A": [["Cu", 1.25], ["C", 0.9], ["Cu", 0.83]], "C_at_the_top": {"height_A": -2.93, "neighbours_A": {"Cu": [1.91, 1.92, 1.93, 1.95, 1.97, 2.0]}, "next_atom_beyond_those_A": 2.72, "Voronoi_volume_A3": 7.5, "Bader_charge_e": -0.98}, "top_over_its_two_ends_eV": {"r²SCAN": [0.52, 0.03]}, "top_over_the_lowest_form_eV": {"r²SCAN": 1.24}}, {"hop": 3, "between_forms": ["C", "B"], "atoms_that_move_A": [["C", 2.07], ["Cu", 1.32], ["Cu", 0.95], ["Cu", 0.92]], "C_at_the_top": {"height_A": -0.43, "neighbours_A": {"Cu": [1.91, 1.96, 2.07, 2.14], "N": [1.91], "Ti": [2.06]}, "next_atom_beyond_those_A": 2.62, "Voronoi_volume_A3": 8.3, "Bader_charge_e": -0.9}, "top_over_its_two_ends_eV": {"r²SCAN": [0.68, 1.05]}, "top_over_the_lowest_form_eV": {"r²SCAN": 1.3}}, {"hop": 4, "between_forms": ["E", "G"], "atoms_that_move_A": [["C", 1.83]], "C_at_the_top": {"height_A": -3.45, "neighbours_A": {"Cu": [1.87, 1.89, 1.95, 1.98]}, "next_atom_beyond_those_A": 2.22, "Voronoi_volume_A3": 8.3, "Bader_charge_e": -0.93}, "top_over_its_two_ends_eV": {"r²SCAN": [0.45, 0.14]}, "top_over_the_lowest_form_eV": {"r²SCAN": 1.35}}], "lowest_route_along_[110]": {"hops_in_a_repeat": 13, "repeat_A": {"[110]": 12.64, "[-110]": 2.53}, "highest_hop": 4, "migration_barrier_eV": {"r²SCAN": 1.35, "PBEsol": 1.18, "RPBE": 1.1}}, "lowest_route_along_[-110]": {"hops_in_a_repeat": 13, "repeat_A": {"[110]": 12.64, "[-110]": 2.53}, "highest_hop": 4, "migration_barrier_eV": {"r²SCAN": 1.35, "PBEsol": 1.18, "RPBE": 1.1}}}], "result": {"in the perfect crystal": {"carried_in_r²SCAN_by": "C as an interstitial", "activation_energy_eV": {"r²SCAN": 1.16, "PBEsol": 1.2, "RPBE": 1.06}}, "along [110]": {"carried_in_r²SCAN_by": "C as an interstitial", "activation_energy_eV": {"r²SCAN": 1.35, "PBEsol": 1.19, "RPBE": 1.1}}, "along [-110]": {"carried_in_r²SCAN_by": "C as an interstitial", "activation_energy_eV": {"r²SCAN": 1.35, "PBEsol": 1.19, "RPBE": 1.1}}, "segregation_energy_eV_negative_if_bound": {"r²SCAN": -1.44, "PBEsol": -1.27, "RPBE": -1.12}, "easiest_top_over_the_lowest_state_in_the_perfect_crystal_eV": {"r²SCAN": -0.09, "PBEsol": -0.07, "RPBE": -0.02}, "easiest_direction_less_the_perfect_crystal_eV": {"r²SCAN": 0.19, "PBEsol": 0.0, "RPBE": 0.04}, "agreement": "In r²SCAN the activation energy is higher along the interface. In PBEsol and RPBE the difference is within 0.05 eV of zero. They span 0.19 eV, or 100% of the largest.", "with_the_segregation_energy_counted": {"about": "That difference plus the segregation energy is the change in the activation energy of the flux of C, while it's dilute and in equilibrium with the perfect crystal. A strongly bound one soon fills its sites, and then gains less.", "easiest_direction_less_the_perfect_crystal_eV": {"r²SCAN": -1.25, "PBEsol": -1.27, "RPBE": -1.08}, "agreement": "The methods agree on the sign. In r²SCAN, PBEsol and RPBE that flux has a lower activation energy along the interface. They span 0.19 eV, or 15% of the largest."}, "log10_rates": {"about": "The common logarithm of (kT/h) exp(−E/kT), per second, with that activation energy as E. The prefactor is assumed, and entropies and correlation are left out, so it may be off by a few powers of ten.", "at_100_C": {"easiest direction": {"r²SCAN": -5.3, "PBEsol": -3.2, "RPBE": -2.0, "spread": 3.3}, "perfect crystal": {"r²SCAN": -2.8, "PBEsol": -3.3, "RPBE": -1.4, "spread": 1.9}}, "at_400_C": {"easiest direction": {"r²SCAN": 3.0, "PBEsol": 4.2, "RPBE": 4.9, "spread": 1.9}, "perfect crystal": {"r²SCAN": 4.5, "PBEsol": 4.2, "RPBE": 5.2, "spread": 1.0}}}}, "structures": {"of": "C as an interstitial, at the interface, relaxed in r²SCAN", "cell_A": [[-7.5849, 5.0566, 0.0], [-5.0566, -7.5849, 0.0], [3.7924, -2.5283, 23.6599]], "interface_at_z_A": 11.83, "symbols": "Cu Cu Cu Cu Cu Cu Cu Cu Cu Cu Cu Cu Cu Ti N Ti N Ti N Ti N Ti N Ti N Ti N Ti N Ti N Cu Cu Cu Cu Cu Cu Cu Cu Cu Cu Cu Cu Cu Cu Cu Cu Cu Cu Cu Cu Cu Cu Cu Cu Cu Cu Cu Cu Cu Cu Cu Cu Cu Cu Cu Cu Cu Cu Cu Cu Cu Cu Cu Cu Cu Cu Cu Cu Cu Cu Cu Cu Cu Cu Cu Cu Cu Cu Cu Cu Cu Cu Cu Cu Cu Cu Cu Cu Cu Cu Cu Cu Cu Cu Cu Cu Cu Cu Cu Cu Cu Cu Cu Cu Cu Cu Cu Cu Cu Cu Cu Ti N Ti N Ti N Ti N Ti N Ti N Ti N Ti N Ti N Ti N Ti N Ti N Ti N Ti N Ti N Ti N Ti N Ti N Ti N Ti N Ti N Ti N Ti N Ti N Ti N Ti N Ti N Cu C", "lowest_form_A": [[6.32, 1.26, 21.86], [13.81, -1.35, 21.41], [8.88, -1.25, 21.75], [8.76, 1.35, 21.41], [8.83, 3.83, 21.75], [11.39, -6.36, 21.75], [11.34, -1.28, 21.75], [11.37, 1.24, 21.68], [6.3, -3.79, 21.67], [6.41, -1.18, 21.41], [13.93, 1.26, 21.67], [8.85, -3.77, 21.68], [11.46, -3.88, 21.41], [10.54, 2.14, 19.23], [12.64, 2.53, 19.19], [7.21, -2.96, 19.23], [9.26, -2.53, 19.24], [8.89, -0.43, 19.23], [10.96, -0.0, 19.24], [13.02, 0.43, 19.23], [10.11, -6.74, 19.23], [9.68, -4.68, 19.23], [11.78, -4.2, 19.31], [11.34, -2.1, 19.23], [13.5, -1.66, 19.32], [8.01, 3.84, 19.24], [10.11, 4.21, 19.23], [4.63, -1.31, 19.24], [6.72, -0.87, 19.32], [6.32, 1.26, 19.27], [8.45, 1.66, 19.31], [7.57, 2.55, 23.43], [15.12, -0.03, 23.42], [10.08, 0.02, 23.43], [10.09, 2.5, 23.39], [5.08, -2.51, 23.43], [12.64, -5.09, 23.42], [12.66, -0.02, 23.39], [12.63, 2.52, 23.41], [7.55, -2.52, 23.39], [7.6, -0.0, 23.43], [10.12, -5.04, 23.39], [10.13, -2.56, 23.43], [12.6, -2.54, 23.43], [5.05, 6.31, 1.54], [7.56, -3.81, 1.54], [7.57, 3.78, 1.53], [2.51, -1.28, 1.53], [2.52, 1.26, 1.55], [10.1, -1.28, 1.54], [10.1, 3.79, 1.53], [5.03, -1.27, 1.53], [5.04, 1.24, 1.54], [5.03, 3.79, 1.55], [7.57, -1.29, 1.55], [7.57, 1.26, 1.54], [10.09, 1.24, 1.55], [6.3, 5.04, 3.32], [1.25, -0.01, 3.33], [8.83, 2.52, 3.32], [8.82, 5.04, 3.32], [3.76, -0.03, 3.33], [3.77, 2.51, 3.33], [11.35, 2.51, 3.32], [6.29, -2.55, 3.31], [6.3, -0.02, 3.32], [6.3, 2.51, 3.32], [8.82, -2.55, 3.33], [8.82, -0.02, 3.33], [11.35, -0.01, 3.33], [2.5, -1.31, 5.12], [2.49, 1.23, 5.12], [10.09, 3.79, 5.11], [5.03, -1.3, 5.1], [5.03, 1.23, 5.1], [5.04, 3.78, 5.09], [7.54, -3.82, 5.09], [7.53, -1.3, 5.1], [7.55, 1.25, 5.1], [7.56, 3.78, 5.1], [10.08, -1.29, 5.09], [10.08, 1.25, 5.12], [12.62, 1.24, 5.09], [3.78, -0.07, 6.86], [3.78, 2.52, 6.85], [6.26, -2.55, 6.96], [6.28, -0.05, 6.88], [6.27, 2.51, 6.88], [6.3, 5.02, 6.93], [8.75, -2.57, 6.87], [8.79, -0.05, 6.85], [8.81, 2.55, 6.86], [8.83, 5.02, 6.95], [11.38, -0.02, 6.86], [11.34, 2.56, 6.89], [8.78, -5.14, 6.88], [5.0, 1.32, 8.67], [5.0, 3.8, 8.77], [7.58, -1.35, 8.82], [7.52, 1.15, 8.58], [7.55, 3.68, 8.67], [2.52, -1.39, 8.79], [10.06, -1.3, 8.56], [10.07, 1.3, 8.48], [10.02, 3.89, 9.03], [5.06, -1.23, 8.69], [12.56, 1.24, 8.69], [7.49, -3.83, 8.75], [10.07, -3.86, 8.45], [6.34, 2.47, 10.41], [13.33, 0.04, 10.86], [8.68, -0.46, 10.98], [8.84, 1.95, 10.36], [4.68, -1.69, 11.05], [3.62, 0.36, 10.39], [10.98, 0.06, 10.27], [11.27, 2.44, 10.6], [6.94, -2.74, 10.96], [6.29, 0.03, 10.42], [8.73, -5.1, 10.46], [9.24, -2.72, 10.29], [11.55, -2.21, 10.94], [4.28, 0.86, 13.01], [6.33, 1.27, 13.01], [5.92, 3.36, 13.03], [8.03, 3.8, 13.03], [2.52, -1.59, 12.79], [4.65, -1.25, 13.05], [6.74, -0.82, 13.01], [8.85, -0.41, 12.98], [8.39, 1.68, 12.96], [10.56, 2.12, 12.96], [10.14, 4.14, 13.03], [7.17, -2.94, 12.99], [9.3, -2.56, 12.96], [11.4, -2.11, 12.97], [10.97, 0.04, 12.94], [13.08, 0.42, 12.99], [12.66, 2.55, 13.01], [9.7, -4.61, 13.05], [6.34, 1.26, 15.12], [8.44, 1.69, 15.04], [8.01, 3.83, 15.08], [10.13, 4.21, 15.04], [4.61, -1.28, 15.08], [6.75, -0.84, 15.06], [8.86, -0.42, 15.06], [10.97, 0.0, 15.01], [10.53, 2.09, 15.08], [12.65, 2.53, 15.03], [7.18, -2.93, 15.08], [9.28, -2.52, 15.02], [11.37, -2.09, 15.07], [5.91, 3.37, 15.06], [13.1, 0.43, 15.07], [2.54, -1.68, 15.06], [9.72, -4.65, 15.1], [4.23, 0.85, 15.06], [8.43, 1.68, 17.19], [10.54, 2.11, 17.19], [10.12, 4.21, 17.16], [7.17, -2.95, 17.19], [6.75, -0.83, 17.18], [8.85, -0.42, 17.19], [10.95, 0.01, 17.15], [13.06, 0.42, 17.19], [12.65, 2.53, 17.15], [9.7, -4.63, 17.2], [9.28, -2.53, 17.16], [11.38, -2.1, 17.19], [13.49, -1.69, 17.18], [8.01, 3.79, 17.2], [10.11, -6.73, 17.19], [4.64, -1.26, 17.2], [11.81, -4.21, 17.18], [6.32, 1.27, 17.24], [8.08, 4.1, 11.02], [2.59, -1.46, 10.76]], "top_of_the_easiest_route_A": [[6.32, 1.26, 21.86], [13.81, -1.35, 21.41], [8.88, -1.25, 21.75], [8.76, 1.35, 21.41], [8.83, 3.83, 21.75], [11.39, -6.36, 21.75], [11.34, -1.28, 21.75], [11.37, 1.24, 21.68], [6.3, -3.79, 21.67], [6.41, -1.18, 21.41], [13.93, 1.26, 21.67], [8.85, -3.77, 21.68], [11.46, -3.88, 21.41], [10.54, 2.14, 19.23], [12.64, 2.53, 19.19], [7.21, -2.96, 19.23], [9.26, -2.53, 19.24], [8.89, -0.43, 19.23], [10.96, -0.0, 19.24], [13.02, 0.43, 19.23], [10.11, -6.74, 19.23], [9.68, -4.68, 19.23], [11.78, -4.2, 19.31], [11.34, -2.1, 19.23], [13.5, -1.66, 19.32], [8.01, 3.84, 19.24], [10.11, 4.21, 19.23], [4.63, -1.31, 19.24], [6.72, -0.87, 19.32], [6.32, 1.26, 19.27], [8.45, 1.66, 19.31], [7.58, 2.56, 23.42], [15.14, -0.02, 23.42], [10.09, 0.04, 23.43], [10.1, 2.51, 23.39], [5.1, -2.5, 23.42], [12.65, -5.08, 23.43], [12.67, -0.01, 23.39], [12.64, 2.54, 23.41], [7.56, -2.5, 23.39], [7.62, 0.01, 23.42], [10.13, -5.02, 23.39], [10.14, -2.55, 23.43], [12.62, -2.52, 23.42], [5.07, 6.35, 1.53], [7.58, -3.78, 1.53], [7.6, 3.81, 1.52], [2.53, -1.25, 1.53], [2.55, 1.29, 1.55], [10.12, -1.25, 1.54], [10.12, 3.81, 1.52], [5.05, -1.24, 1.53], [5.06, 1.27, 1.55], [5.06, 3.82, 1.55], [7.6, -1.26, 1.55], [7.59, 1.29, 1.54], [10.11, 1.28, 1.55], [6.34, 5.08, 3.3], [1.27, 0.03, 3.32], [8.87, 2.57, 3.33], [8.86, 5.08, 3.31], [3.79, 0.02, 3.34], [3.8, 2.56, 3.32], [11.38, 2.55, 3.32], [6.32, -2.51, 3.31], [6.34, 0.02, 3.31], [6.35, 2.57, 3.31], [8.85, -2.51, 3.32], [8.86, 0.03, 3.32], [11.39, 0.04, 3.32], [2.53, -1.26, 5.1], [2.51, 1.31, 5.1], [10.11, 3.86, 5.14], [5.07, -1.27, 5.09], [5.11, 1.32, 5.05], [5.09, 3.84, 5.08], [7.57, -3.77, 5.1], [7.58, -1.26, 5.08], [7.62, 1.3, 5.09], [7.6, 3.85, 5.12], [10.12, -1.22, 5.09], [10.14, 1.32, 5.12], [12.68, 1.29, 5.1], [3.89, 0.1, 6.72], [3.84, 2.64, 6.83], [6.25, -2.52, 6.98], [6.37, -0.02, 6.86], [6.35, 2.54, 6.86], [6.31, 5.02, 6.99], [8.75, -2.5, 6.86], [8.85, 0.03, 6.84], [8.88, 2.65, 6.88], [8.76, 5.17, 7.08], [11.44, 0.07, 6.88], [11.44, 2.6, 6.89], [8.86, -5.13, 6.91], [5.1, 1.39, 8.61], [5.03, 3.85, 8.84], [7.6, -1.34, 8.82], [7.59, 1.14, 8.61], [7.58, 3.61, 8.73], [2.51, -1.72, 9.6], [10.09, -1.23, 8.51], [10.14, 1.4, 8.48], [10.01, 3.99, 9.21], [5.09, -1.16, 8.72], [12.67, 1.28, 8.8], [7.51, -3.8, 8.76], [10.1, -3.76, 8.41], [6.33, 2.45, 10.45], [13.22, 0.14, 11.01], [8.65, -0.44, 11.01], [8.9, 1.94, 10.4], [4.66, -1.67, 11.09], [3.7, 0.47, 10.32], [10.92, 0.08, 10.27], [11.34, 2.43, 10.59], [6.96, -2.73, 10.97], [6.3, 0.04, 10.44], [8.78, -4.94, 10.6], [9.28, -2.62, 10.26], [11.56, -2.17, 10.98], [4.26, 0.83, 12.95], [6.31, 1.24, 13.03], [5.9, 3.32, 13.04], [8.01, 3.76, 13.05], [2.51, -1.62, 12.99], [4.62, -1.28, 13.03], [6.72, -0.83, 13.02], [8.84, -0.43, 12.99], [8.37, 1.66, 12.99], [10.55, 2.1, 12.98], [10.13, 4.12, 13.02], [7.14, -2.96, 12.99], [9.27, -2.59, 12.95], [11.38, -2.13, 12.99], [10.94, 0.02, 12.96], [13.07, 0.39, 13.0], [12.63, 2.52, 13.0], [9.67, -4.66, 12.98], [6.31, 1.25, 15.12], [8.42, 1.67, 15.06], [8.01, 3.79, 15.08], [10.11, 4.2, 15.04], [4.62, -1.28, 15.08], [6.74, -0.86, 15.06], [8.85, -0.44, 15.07], [10.95, -0.02, 15.02], [10.52, 2.08, 15.09], [12.64, 2.51, 15.03], [7.17, -2.95, 15.07], [9.27, -2.54, 15.02], [11.36, -2.12, 15.07], [5.89, 3.36, 15.07], [13.06, 0.4, 15.07], [2.52, -1.7, 15.04], [9.7, -4.64, 15.08], [4.21, 0.83, 15.05], [8.42, 1.68, 17.19], [10.53, 2.1, 17.2], [10.12, 4.2, 17.16], [7.16, -2.95, 17.19], [6.74, -0.84, 17.19], [8.85, -0.43, 17.19], [10.95, 0.0, 17.16], [13.06, 0.41, 17.19], [12.64, 2.52, 17.16], [9.69, -4.64, 17.19], [9.27, -2.55, 17.16], [11.38, -2.11, 17.19], [13.48, -1.7, 17.19], [8.0, 3.79, 17.2], [10.1, -6.74, 17.16], [4.64, -1.27, 17.2], [11.8, -4.22, 17.19], [6.32, 1.26, 17.24], [8.03, 4.04, 11.13], [3.25, -0.51, 8.38]]}, "run_times": ["search for forms and paths on the learned potential PET-MAD, 13 runs (108 to 178 atoms): 2 to 583 s each on 8 vCPUs (AMD EPYC, Intel Xeon).", "search for forms and paths on the learned potential PET-MAD (178 atoms): 6,845 s on 16 vCPUs (Intel Xeon).", "force constants on the learned potential PET-MAD, from which DFT's optimiser starts, 16 runs (177 to 178 atoms): 51 to 113 s each on 8 vCPUs (AMD EPYC, Intel Xeon).", "r²SCAN relaxations of forms, paths and saddles in the DFT code, 3 runs (177 to 178 atoms): 701 to 1,365 s each on 16 vCPUs (AMD EPYC 9755, Intel Xeon 6975P-C).", "r²SCAN single point, with a search for lower electronic states, in the DFT code, 13 runs (108 to 178 atoms): 42 to 99 s each on one H100.", "PBEsol stresses of the perfect crystal, for its lattice, in the DFT code (1 atoms): 4 s on 16 vCPUs (AMD EPYC).", "PBEsol single point, with a search for lower electronic states, in the DFT code, 5 runs (108 to 178 atoms): 26 to 46 s each on one H100.", "RPBE stresses of the perfect crystal, for its lattice, in the DFT code (1 atoms): 5 s on 16 vCPUs (AMD EPYC).", "RPBE single point, with a search for lower electronic states, in the DFT code, 5 runs (108 to 178 atoms): 26 to 69 s each on one H100.", "r²SCAN relaxations of forms, paths and saddles in the DFT code, 20 runs (178 atoms): 11 to 35 s each on one H100.", "r²SCAN single point, with a search for lower electronic states, in the DFT code (177 atoms): 82 s on one H200.", "PBEsol single point, with a search for lower electronic states, in the DFT code (177 atoms): 43 s on one H200.", "RPBE single point, with a search for lower electronic states, in the DFT code (177 atoms): 40 s on one H200.", "r²SCAN relaxations of forms, paths and saddles in the DFT code, 3 runs (108 to 109 atoms): 224 to 450 s each on 8 vCPUs (AMD EPYC, Intel Xeon).", "r²SCAN single point, with a search for lower electronic states, in the DFT code, 3 runs (108 to 109 atoms): 640 to 824 s each on 16 vCPUs (Intel Xeon, Intel Xeon 6975P-C).", "PBEsol single point, with a search for lower electronic states, in the DFT code, 3 runs (108 to 109 atoms): 385 to 488 s each on 16 vCPUs (Intel Xeon).", "RPBE single point, with a search for lower electronic states, in the DFT code, 3 runs (108 to 109 atoms): 516 to 832 s each on 16 vCPUs (AMD EPYC 9755, Intel Xeon)."]}